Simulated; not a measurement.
{"formula": "CaPdZn2", "space_group": "Pnma", "property": "Bader charges", "method": {"name": "r²SCAN, with Bader's analysis of the density", "program": "our DFT code", "known_error": "In our tests on over 100 crystals, our DFT code's and VASP's mean charges of an element differed by 0.01 e in the median, and by about 0.3 e at most, in perchlorates, where our DFT code's match a calculation with all the electrons."}, "notes": ["A Bader charge is not an oxidation state: in a salt it's usually smaller, and in an alloy it also counts how the atoms share the space.", "Our own script averages the atoms' charges, and gives any maximum of the density on a bond between two like atoms of a non-metal or metalloid to those atoms.", "Electrons between the atoms, as in an electride, count as an atom's unless the density has a maximum there."], "structure": {"cell": {"a": 7.599, "b": 7.084, "c": 5.65}, "sites": [["Ca", "4c", 0.0382, 0.25, 0.1093], ["Pd", "4c", 0.3676, 0.25, 0.8502], ["Zn", "8d", 0.1587, 0.0591, 0.5836]], "relaxed_in": "r²SCAN", "starting_structure": "a guess, made by putting other elements into another crystal's structure, and relaxing or resizing it with learned potentials"}, "values": {"mean_charges_e": {"Ca": 1.38, "Pd": -1.1, "Zn": -0.14}, "mean_basin_volumes_Å3": {"Ca": 14.3, "Pd": 23.7, "Zn": 19.0}}, "ground_state": {"method": "r²SCAN", "program": "our DFT code", "energy_above_hull_meV_per_atom": 10, "magnetic_order": "none"}, "run_times": {"this_property": ["Our DFT code, r²SCAN single point with Bader charges (16 atoms, 300 k-points): 21 s on 16 vCPUs (AMD EPYC)."]}}